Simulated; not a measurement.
{"series": "Adsorption of AcOH on H-ended Si", "what_changes": "the face", "about": "These values are gathered from the members' own records, and the series may have further members that aren't given here. A pair of members is compared in the methods that have both. The methods disagree on it if two put it in opposite orders, each by more than any stated margin, and it's otherwise too close to tell if one is within that margin. Signs are counted likewise. A percentage is null where the mean size is within the margin. Agreement between methods doesn't show that they're right.", "quantities": [{"quantity": "adsorption energy, in eV", "methods_and_checks": ["Plane-wave PAW DFT, with one adsorbate in a periodic slab's cell. A learned potential proposed the poses, r²SCAN+rVV10 relaxed the best, and the other functionals took its lowest structure, which they relaxed again on metals and left as it was elsewhere, so another form may be lower in them. Each value is for the lowest structure found in which the adsorbate stays whole, counted from the clean slab and the free adsorbate, and is negative for binding. A member that reacted in every start, or in effect in its lowest structure, is missing. Reactions weren't searched for and no barrier was calculated, so a member with no remark on a lower product may be only metastable too. Members can also differ in their cell, as each one's coverage shows, and unlike surfaces in their slab's thickness and in how fully they're ended."], "members": [{"member": "Si(100)-(2×1), with one H on each dimer atom", "note": "0.8 per nm²; no bond to the surface; the search also met a lower product of a reaction, at -0.67 eV in r²SCAN+rVV10; its class is unchecked against measurements", "r²SCAN+rVV10": -0.36, "rev-vdW-DF2": -0.32, "RPBE-D3": -0.26, "HSE06-D3": -0.36, "ωB97M-V": -0.44}, {"member": "Si(110), with one H on each top Si atom", "note": "0.8 per nm²; no bond to the surface; the search also met a lower product of a reaction, at -1.05 eV in r²SCAN+rVV10; its class is unchecked against measurements", "r²SCAN+rVV10": -0.27, "rev-vdW-DF2": -0.24, "RPBE-D3": -0.22, "HSE06-D3": -0.26, "ωB97M-V": -0.29}, {"member": "Si(111), with one H on each top Si atom", "note": "0.9 per nm²; no bond to the surface; the search also met a lower product of a reaction, at -1.03 eV in r²SCAN+rVV10; its class is unchecked against measurements", "r²SCAN+rVV10": -0.23, "rev-vdW-DF2": -0.21, "RPBE-D3": -0.2, "HSE06-D3": -0.25, "ωB97M-V": -0.25}], "agreement": {"margin": 0.05, "all methods": {"on_each_member's_sign": {"agree": 3, "disagree": 0}, "on_each_pair's_order": {"agree": 1, "disagree": 0, "too_close_to_tell": 2}}, "rev-vdW-DF2 against r²SCAN+rVV10": {"on_each_member's_sign": {"agree": 3, "disagree": 0}, "on_each_pair's_order": {"agree": 2, "disagree": 0, "too_close_to_tell": 1}, "mean_difference": 0.03, "mean_absolute_difference_as_percent_of_the_mean_size": 10.5, "mean_absolute_difference_in_changes_between_members_as_percent_of_their_mean_size": 15.4}, "RPBE-D3 against r²SCAN+rVV10": {"on_each_member's_sign": {"agree": 3, "disagree": 0}, "on_each_pair's_order": {"agree": 1, "disagree": 0, "too_close_to_tell": 2}, "mean_difference": 0.06, "mean_absolute_difference_as_percent_of_the_mean_size": 20.9, "mean_absolute_difference_in_changes_between_members_as_percent_of_their_mean_size": 53.8}, "HSE06-D3 against r²SCAN+rVV10": {"on_each_member's_sign": {"agree": 3, "disagree": 0}, "on_each_pair's_order": {"agree": 2, "disagree": 0, "too_close_to_tell": 1}, "mean_difference": -0.00333, "mean_absolute_difference_as_percent_of_the_mean_size": 3.5, "mean_absolute_difference_in_changes_between_members_as_percent_of_their_mean_size": 23.1}, "ωB97M-V against r²SCAN+rVV10": {"on_each_member's_sign": {"agree": 3, "disagree": 0}, "on_each_pair's_order": {"agree": 2, "disagree": 0, "too_close_to_tell": 1}, "mean_difference": -0.04, "mean_absolute_difference_as_percent_of_the_mean_size": 14.0, "mean_absolute_difference_in_changes_between_members_as_percent_of_their_mean_size": 46.2}}}]}